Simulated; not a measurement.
{"formula": "HfNi4Al3", "space_group": "R-3m", "property": "Bader charges", "method": {"name": "r²SCAN, with Bader's analysis of the density", "program": "our DFT code", "known_error": "In our tests on over 100 crystals, our DFT code's and VASP's mean charges of an element differed by 0.01 e in the median, and by about 0.3 e at most, in perchlorates, where our DFT code's match a calculation with all the electrons."}, "notes": ["Sites are numbered by element in the order of the structure's list, and are given only where an element's atoms differ by 0.05 e or more.", "A Bader charge is not an oxidation state: in a salt it's usually smaller, and in an alloy it also counts how the atoms share the space.", "Our own script averages the atoms' charges, and gives any maximum of the density on a bond between two like atoms of a non-metal or metalloid to those atoms.", "Electrons between the atoms, as in an electride, count as an atom's unless the density has a maximum there.", "The values leave out spin–orbit coupling."], "caution": "The crystal's structure or ground state is in some doubt; see the notes after the results.", "values": {"mean_charges_e": {"Hf": 1.53, "Ni": -1.63, "Al": 1.66}, "charges_of_unlike_sites_e": {"Al1": 1.79, "Al2": 1.6}, "mean_basin_volumes_Å3": {"Hf": 12.5, "Ni": 17.4, "Al": 6.9}}, "structure": {"cell": {"a": 4.15, "c": 20.65}, "sites": [["Hf", "3a", 0, 0, 0], ["Ni", "6c", 0, 0, 0.1268], ["Ni", "6c", 0, 0, 0.3811], ["Al", "3b", 0, 0, 0.5], ["Al", "6c", 0, 0, 0.2471]], "relaxed_in": "r²SCAN", "starting_structure": "a guess, made by putting other elements into a known structure and scaling its cell"}, "ground_state": {"method": "r²SCAN", "program": "our DFT code", "energy_above_hull_meV_per_atom": 57, "magnetic_order": "none"}, "notes_on_the_results": {"notes": ["The remaining notes are on the crystal's structure and ground state.", "The crystal's relaxation moved far from the starting structure."]}, "run_times": {"this_property": ["Our DFT code, r²SCAN single point with Bader charges (8 atoms, 864 k-points): 37 s on 4 vCPUs (Intel Xeon)."]}}